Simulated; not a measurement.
{"formula": "Mg4MoPt15", "space_group": "P4/mmm", "property": "magnetic ground state among collinear orders", "method": {"name": "r²SCAN", "program": "dft", "known_error": "On metals with no moment on V to Ni or in an f shell in our tests, it told rightly whether a magnet has a net moment or is an antiferromagnet in 4 of 7, gave moments to 7 of 18 that have no magnetic order, and made weak magnets' moments several times too large. Its competing phases and elements may have used any of our builds. Put on one zero, their energies agreed within 0.13 meV per atom in nine of ten, but about one magnetic run in fifty ended in another state."}, "notes": ["The moments are spins alone, and a site's is that within a sphere whose radius is about 0.4 of its atom's shortest bond.", "The values with spin–orbit coupling rest on a further run, with no atom moved and the spins started along c. All the others leave it out."], "caution": "Some of these results are doubtful; see the notes after them.", "values": {"magnetic_order": "antiferromagnetic", "kind_of_order_is_decided_in_this_method": false, "net_moment_μB_per_formula_unit": 0.0, "site_moments_μB": {"Mo": [0.41, -0.41]}, "with_spin_orbit": {"sizes_of_spin_moments_μB": {"Mo": 0.42}}, "without_it_on_the_same_k_points": {"sizes_of_spin_moments_μB": {"Mo": 0.43}}, "list_of_orders": [{"order": "the ground state's order (spins opposed in none of the Mo–Mo pairs at 3.93 Å and all at 19.68 Å)", "energy_meV_per_magnetic_atom": -0.3}, {"order": "parallel spins", "energy_meV_per_magnetic_atom": 0}, {"order": "spins opposed in all of the Mo–Mo pairs at 3.93 Å and half at 19.68 Å (0.2 μB on Mo)", "energy_meV_per_magnetic_atom": 6.6}, {"order": "spins opposed in all of the Mo–Mo pairs at 3.93 Å and none at 19.68 Å (0.2 μB on Mo)", "energy_meV_per_magnetic_atom": 9.1}]}, "structure": {"cell": {"a": 3.927, "c": 19.661}, "sites": [["Mg", "2g", 0, 0, 0.2026], ["Mg", "2g", 0, 0, 0.3998], ["Mo", "1a", 0, 0, 0], ["Pt", "1c", 0.5, 0.5, 0], ["Pt", "2e", 0, 0.5, 0.5], ["Pt", "2h", 0.5, 0.5, 0.1995], ["Pt", "2h", 0.5, 0.5, 0.3999], ["Pt", "4i", 0, 0.5, 0.0978], ["Pt", "4i", 0, 0.5, 0.3003]], "relaxed_in": "r²SCAN", "starting_structure": "a guess, made by putting other elements into another crystal's structure, and relaxing or resizing it with learned potentials"}, "ground_state": {"method": "r²SCAN", "program": "dft", "energy_above_hull_meV_per_atom": 1}, "notes_on_the_results": {"notes": ["By their coarse meshes of k-points, the list's energies can be several meV off.", "The magnetic order is undecided, since the lowest states are too close to rank with confidence. One of them has a net moment of 0.4 μB per formula unit, and the values are for another. Spins are parallel out to 19.64 Å, and opposed in all of the Mo–Mo pairs at 19.66 Å and in none at 20.03 Å. The spins form alternating (001) layers, 19.7 Å apart. DFT often gives a metal weak moments that the real one lacks, so this one's may not be real.", "This is the lowest state found from eight collinear starts. The list's distances and energies, per Mo, are from rougher runs with fewer k-points, on the structure relaxed from parallel spins. With the two compared states relaxed and with the full k-points, this state lies 1.1 meV per Mo below parallel spins. The list leaves out the state without moments, which lies at +14.0."]}}